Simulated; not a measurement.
{"property": "how strain changes a point defect's energies", "host": "fluorite-type CaF2", "formula": "CaF2", "defect": "a vacancy of Ca paired with an interstitial F", "symbol": "v_Ca–F_i", "method": "Plane-wave PAW DFT, in a supercell of 120 sites with one k-point away from Γ, Gaussian smearing of 0.01 eV and no symmetry, at 0 K and without vibrations, dispersion or spin–orbit coupling. Each charge starts from its own lowest site, structure and spin, which a search of many sites, rebonded shapes and random moves had found in r²SCAN and HSE06, without strain and with an older build. HSE06 relaxed the atoms to 0.005 eV/Å without strain, and to 0.01 at each strain of the series. DD-r²SCAN and r²SCAN each moved the atoms again, without strain. Each method has its own lattice and elastic constants, and its cutoff's middle is 510 eV in HSE06, 570 eV in DD-r²SCAN and 570 eV in r²SCAN. DD-r²SCAN is a dielectric-dependent global hybrid on r²SCAN, whose 45.6% of exact exchange is the inverse of r²SCAN's optical permittivity. G₀W₀ gives only the slope of the host's gap, on r²SCAN's orbitals and lattice and among 4×4×4 k-points. Each relaxed cell was searched for lower electronic states, with an open shell's net spin held. A strained one starts from the unstrained structure and magnetic order, so another form may come lower under strain. Dipoles come from the stress less the perfect supercell's, averaged over the defect's own symmetry. Charged formation energies have Kumagai and Oba's correction, with r²SCAN's static permittivity and its slope in the strain. Their dipoles take the band edge's own slope, in place of the program's estimated offset.", "known_error": "Against measurements, and as a share of their mean size, HSE06 missed the volumes of 12 dopants in Si, Ge, GaAs and diamond by 20% on average, the pressure shifts of 16 levels in Si, Ge, GaAs and InP by 19%, and the traceless dipoles of 6 defects in Si and diamond by 26%, with every clear sign right. Most of those levels' shifts are largely the band's own. No other host was checked, and so no oxide or nitride.", "definitions": "Strain and stress are positive in tension. The conventional cell's a lies along x and its b in the plane of x and y, and tensors are listed as xx, yy, zz, yz, xz and xy. The elastic dipole is minus the formation energy's slope in the strain, with the atoms' chemical potentials fixed. The relaxation volume is that energy's slope in the pressure, where 1 Å³ is 6.24 meV/GPa. It's the crystal's change of volume at a fixed number of sites. An atom's listed neighbours are only its nearest, and may leave out bonds that are over about a tenth longer. So these volumes and the series leave out the new site that a vacancy's atom may take elsewhere, which its formation volume and enthalpy would include. A charged defect's values depend on where its electrons go, and have the Fermi level tied to the valence band's top unless they name the conduction band. Where a strain splits either edge, dipoles and slopes take its mean, while the series takes the highest valence state and the lowest conduction one. Under biaxial strain the crystal is a film on the named plane with a free face, and under uniaxial stress a bar along the named direction with free sides, both by linear elasticity. Slopes are for the printed orientation under each equivalent plane or direction. The series takes at each sign the one that lowers the energy most, as if the defect could turn. Each charge is oriented and turned by itself, so the difference of two charges' printed slopes needn't be a level's.", "notes": ["By the search it can also take the charge -3, +1 and +2, at which it wasn't strained.", "All the methods share a supercell and k-point that needn't have the host's symmetry. Where an unpaired electron has nearly equal orbitals to choose from, that can pick one or turn the dipole."], "host_crystal": {"space_group": "Fm-3m", "a_b_c_Å": {"HSE06": [5.468, 5.468, 5.468], "DD-r²SCAN": [5.404, 5.404, 5.404], "r²SCAN": [5.438, 5.438, 5.438]}, "volume_per_atom_Å3": {"HSE06": 13.62, "DD-r²SCAN": 13.15, "r²SCAN": 13.4}, "bulk_modulus_GPa": {"HSE06": 83, "DD-r²SCAN": 95, "r²SCAN": 89}, "elastic_constants_in_HSE06_GPa": {"C11": 165, "C12": 43, "C44": 32}, "band_gap_eV": {"HSE06": 9.34, "DD-r²SCAN": 12.89, "r²SCAN": 8.03}, "gap_under_pressure_meV_per_GPa": {"HSE06": 76.0, "DD-r²SCAN": 70.9, "r²SCAN": 67.1, "G₀W₀": 65.9}, "dipole_to_add_per_unit_charge_for_the_conduction_band_in_HSE06_eV": [6.3, 6.3, 6.3, 0.0, 0.0, 0.0]}, "states": [{"charge": 0, "net_spin_μB": 1, "structure_in_HSE06": {"point_group_within_0.04_Å": "m", "in_words": "One F has 1 F at 1.38 Å, and lies 0.52 Å from a site of Ca, which in the perfect crystal has 8 neighbours at a mean 2.37 Å. The host's other largest moves are F by 0.63 Å, F by 0.47 Å, F by 0.39 Å and F by 0.36 Å. The largest moments, in μB, are 0.53 on F and 0.44 on F.", "nearest_atoms_Å": ["F 0.00 0.00 0.00", "F 0.79 -0.79 0.81", "F -1.62 1.61 -1.00", "F 1.28 -1.29 -1.82", "F -1.73 1.73 0.95", "F 1.25 1.86 1.35"]}, "Bader_charges_and_volumes_in_HSE06": "F +0.08 e and 11.4 Å³; the perfect host's Ca +1.71 e and 11.4 Å³; the perfect host's F -0.86 e and 14.6 Å³", "elastic_dipole_eV": {"HSE06": [8.1, 8.1, 3.9, 1.3, -1.3, 1.0], "DD-r²SCAN": [7.7, 7.7, 4.2, 1.5, -1.5, 1.1], "r²SCAN": [7.2, 7.2, 2.7, 1.4, -1.4, 1.3]}, "relaxation_volume_Å3": {"HSE06": 12.9, "DD-r²SCAN": 11.0, "r²SCAN": 10.2}, "slopes_of_the_formation_energy": {"meV_per_%_of_biaxial_strain": {"(0 0 1)": {"HSE06": -143, "DD-r²SCAN": -130, "r²SCAN": -129}, "(0 1 0), (1 0 0)": {"HSE06": -78, "DD-r²SCAN": -75, "r²SCAN": -59}}, "meV_per_%_of_strain_under_uniaxial_stress": {"[1 1 0]": {"HSE06": -52, "DD-r²SCAN": -53, "r²SCAN": -54}, "[1 -1 0]": {"HSE06": -22, "DD-r²SCAN": -20, "r²SCAN": -15}, "[1 0 -1], [0 1 1]": {"HSE06": -39, "DD-r²SCAN": -42, "r²SCAN": -37}, "[1 0 1], [0 1 -1]": {"HSE06": -1, "DD-r²SCAN": 1, "r²SCAN": 6}}}}, {"charge": -1, "net_spin_μB": 0, "structure_in_HSE06": {"point_group_within_0.1_Å": "3m", "in_words": "One F has 1 F at 1.38 Å, and lies 0.39 Å from a site of Ca, which in the perfect crystal has 8 neighbours at a mean 2.37 Å. The host's other largest moves are F by 0.60 Å, F by 0.38 Å, F by 0.36 Å and F by 0.35 Å.", "nearest_atoms_Å": ["F 0.00 0.00 0.00", "F 0.79 -0.79 0.80", "F 1.36 1.78 1.37", "F -1.78 -1.35 1.38", "F 1.37 -1.36 -1.78"]}, "Bader_charges_and_volumes_in_HSE06": "F +0.08 e and 12.1 Å³", "elastic_dipole_eV": {"HSE06": [8.6, 8.6, 8.6, 1.0, -1.0, 1.0], "DD-r²SCAN": [8.5, 8.5, 8.5, 1.2, -1.2, 1.2], "r²SCAN": [7.8, 7.8, 7.8, 1.2, -1.2, 1.2]}, "relaxation_volume_Å3": {"HSE06": 16.5, "DD-r²SCAN": 14.3, "r²SCAN": 13.9}, "relaxation_volume_with_the_Fermi_level_at_the_conduction_band_Å3": {"HSE06": 4.3, "DD-r²SCAN": 3.0, "r²SCAN": 3.1}, "slopes_of_the_formation_energy": {"meV_per_%_of_biaxial_strain": {"(0 0 1), (0 1 0), (1 0 0)": {"HSE06": -127, "DD-r²SCAN": -121, "r²SCAN": -111}}, "meV_per_%_of_strain_under_uniaxial_stress": {"[1 1 0], [1 0 -1], [0 1 1]": {"HSE06": -48, "DD-r²SCAN": -50, "r²SCAN": -47}, "[1 -1 0], [1 0 1], [0 1 -1]": {"HSE06": -18, "DD-r²SCAN": -17, "r²SCAN": -12}}}}, {"charge": -2, "net_spin_μB": 1, "structure_in_HSE06": {"point_group_within_0.04_Å": "3m", "in_words": "One F lies between the sites, with 1 F at 1.90 Å and 3 Ca at 2.50 to 2.51 Å. A site of Ca, which in the perfect crystal has 8 neighbours at a mean 2.37 Å, is empty, with 1 F at 2.34 Å and 7 F at 2.61 to 2.63 Å from its middle. The largest moments, in μB, are 0.50 on F and 0.48 on F.", "nearest_atoms_Å": ["F 1.22 -1.22 -1.22", "F 0.13 -0.12 -0.12", "Ca -1.24 -1.53 -1.53", "Ca 1.53 1.25 -1.53", "Ca 1.54 -1.54 1.25", "F 0.28 2.73 2.73", "F -2.73 2.74 -0.28", "F -2.73 -0.28 2.74", "F -2.71 -0.31 -0.30", "F -2.74 2.74 2.74", "F 0.31 2.70 -0.32", "F 0.31 -0.32 2.70"]}, "Bader_charges_and_volumes_in_HSE06": "F -0.44 e and 10.5 Å³", "elastic_dipole_eV": {"HSE06": [12.2, 12.2, 12.2, -1.2, 1.2, 1.2], "DD-r²SCAN": [12.6, 12.6, 12.6, -1.4, 1.4, 1.4], "r²SCAN": [11.5, 11.5, 11.5, -1.4, 1.4, 1.4]}, "relaxation_volume_Å3": {"HSE06": 23.5, "DD-r²SCAN": 21.4, "r²SCAN": 20.5}, "relaxation_volume_with_the_Fermi_level_at_the_conduction_band_Å3": {"HSE06": -0.9, "DD-r²SCAN": -1.3, "r²SCAN": -1.0}, "slopes_of_the_formation_energy": {"meV_per_%_of_biaxial_strain": {"(0 0 1), (0 1 0), (1 0 0)": {"HSE06": -181, "DD-r²SCAN": -181, "r²SCAN": -165}}, "meV_per_%_of_strain_under_uniaxial_stress": {"[1 1 0], [1 0 1], [0 1 -1]": {"HSE06": -65, "DD-r²SCAN": -70, "r²SCAN": -63}, "[1 -1 0], [1 0 -1], [0 1 1]": {"HSE06": -28, "DD-r²SCAN": -30, "r²SCAN": -24}}}}], "levels": [{"transition": "(0/-1)", "above_the_valence_band_eV": {"HSE06": 1.42, "DD-r²SCAN": 3.49, "r²SCAN": 0.5}, "growth_of_its_distance_from_the_valence_band_meV_per_GPa": {"HSE06": 22, "DD-r²SCAN": 21, "r²SCAN": 23}, "growth_of_its_distance_from_the_conduction_band_meV_per_GPa": {"HSE06": 54, "DD-r²SCAN": 50, "r²SCAN": 44}}, {"transition": "(-1/-2)", "above_the_valence_band_eV": {"HSE06": 2.64, "DD-r²SCAN": 4.71, "r²SCAN": 1.22}, "growth_of_its_distance_from_the_valence_band_meV_per_GPa": {"HSE06": 43, "DD-r²SCAN": 44, "r²SCAN": 41}, "growth_of_its_distance_from_the_conduction_band_meV_per_GPa": {"HSE06": 33, "DD-r²SCAN": 27, "r²SCAN": 26}}], "agreement_of_the_methods": "Each of the defect's volumes and slopes has 3 methods. Of the 20 that aren't close to zero, they agree on every sign, and their range is a median 15% of the largest size. They agree on the order of the charges' volumes.", "series_in_HSE06": {"hydrostatic_pressure": {"volume_change_%": [-1.5, 0.0, 1.5], "pressure_GPa": [1.3, 0.0, -1.21], "band_gap_eV": [9.437, 9.341, 9.246], "charge_0": {"change_in_formation_energy_meV": [97, 0, -106], "mean_distance_from_F_to_its_1_nearest_F_Å": [1.375, 1.376, 1.377]}, "charge_-1": {"change_in_formation_energy_meV": [123, 0, -130], "mean_distance_from_F_to_its_1_nearest_F_Å": [1.376, 1.375, 1.375]}, "charge_-2": {"change_in_formation_energy_meV": [175, 0, -181], "mean_distance_from_F_to_its_1_nearest_F_Å": [1.904, 1.903, 1.901], "mean_distance_from_an_empty_site_of_Ca_to_its_neighbours_Å": [2.558, 2.586, 2.614]}, "(0/-1)_above_the_valence_band_eV": [1.446, 1.42, 1.396], "(-1/-2)_above_the_valence_band_eV": [2.694, 2.642, 2.591]}, "biaxial_strain_on_(0 0 1)_unless_another_is_named": {"strain_%": [-2.0, -1.0, 0.0, 1.0, 2.0], "stress_GPa": [-3.94, -1.91, 0.0, 1.8, 3.49], "volume_change_per_unit_strain": 1.48, "band_gap_eV": [9.45, 9.402, 9.341, 9.188, 9.03], "rise_of_the_valence_top_beyond_its_mean_slope_meV": [63, 29, 0, 56, 113], "charge_0": {"plane": ["(0 1 0)", "(0 1 0)", null, "(0 0 1)", "(0 0 1)"], "change_in_formation_energy_meV": [101, 64, 0, -155, -334], "mean_distance_from_F_to_its_1_nearest_F_Å": [1.375, 1.375, 1.376, 1.376, 1.376]}, "charge_-1": {"change_in_formation_energy_meV": [147, 86, 0, -191, -404], "mean_distance_from_F_to_its_1_nearest_F_Å": [1.376, 1.376, 1.375, 1.375, 1.375]}, "charge_-2": {"change_in_formation_energy_meV": [186, 107, 0, -297, -617], "mean_distance_from_F_to_its_1_nearest_F_Å": [1.906, 1.904, 1.903, 1.902, 1.902], "mean_distance_from_an_empty_site_of_Ca_to_its_neighbours_Å": [2.532, 2.559, 2.586, 2.615, 2.646]}, "(0/-1)_above_the_valence_band_eV": [1.466, 1.442, 1.42, 1.383, 1.349], "(-1/-2)_above_the_valence_band_eV": [2.68, 2.663, 2.642, 2.536, 2.43]}, "uniaxial_stress_along_[1 1 0]_unless_another_is_named": {"strain_%": [-1.0, 0.0, 1.0], "stress_GPa": [-0.98, 0.0, 0.94], "volume_change_per_unit_strain": 0.38, "band_gap_eV": [9.358, 9.341, 9.302], "rise_of_the_valence_top_beyond_its_mean_slope_meV": [7, 0, 14], "charge_0": {"direction": ["[1 0 1]", null, "[1 1 0]"], "change_in_formation_energy_meV": [-1, 0, -54], "mean_distance_from_F_to_its_1_nearest_F_Å": [1.376, 1.376, 1.376]}, "charge_-1": {"direction": ["[1 -1 0]", null, "[1 1 0]"], "change_in_formation_energy_meV": [10, 0, -62], "mean_distance_from_F_to_its_1_nearest_F_Å": [1.376, 1.375, 1.375]}, "charge_-2": {"direction": ["[1 -1 0]", null, "[1 1 0]"], "change_in_formation_energy_meV": [11, 0, -94], "mean_distance_from_F_to_its_1_nearest_F_Å": [1.903, 1.903, 1.903], "mean_distance_from_an_empty_site_of_Ca_to_its_neighbours_Å": [2.578, 2.586, 2.593]}, "(0/-1)_above_the_valence_band_eV": [1.43, 1.42, 1.412], "(-1/-2)_above_the_valence_band_eV": [2.644, 2.642, 2.61]}}, "run_times": ["HSE06 relaxation and search for lower states of the perfect supercell, in the DFT code (120 atoms): 22 s on one H200.", "HSE06 relaxation and search for lower states, in the DFT code, 3 runs (120 atoms): 24 to 26 s each on one H100.", "HSE06 relaxations and searches for lower states under strain of the perfect supercell, in the DFT code, 5 runs (120 atoms): 34 to 66 s each on one H200.", "HSE06 relaxations and searches for lower states under strain of the perfect supercell, in the DFT code (120 atoms): 7,676 s on 8 vCPUs (Intel Xeon).", "HSE06 relaxations and searches for lower states under strain, in the DFT code, 3 runs (120 atoms): 136 to 180 s each on one H100.", "DD-r²SCAN relaxation and search for lower states of the perfect supercell, in the DFT code (120 atoms): 37 s on one H200.", "DD-r²SCAN relaxation and search for lower states, in the DFT code, 3 runs (120 atoms): 40 to 45 s each on one H100.", "r²SCAN relaxation and search for lower states of the perfect supercell, in the DFT code (120 atoms): 142 s on 8 vCPUs (AMD EPYC).", "r²SCAN relaxation and search for lower states, in the DFT code, 3 runs (120 atoms): 217 to 920 s each on 8 vCPUs (AMD EPYC, Intel Xeon)."]}